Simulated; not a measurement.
{"material": "P-3m1 PtTe₂(0001) on P6₃/mmc MoSe₂(0001)", "family": "metals on semiconductors and insulators", "design": {"substrate": "MoSe2", "film": "PtTe2", "fit": 1}, "method": "One abrupt interface between two stoichiometric slabs in vacuum, at 0 K, with the film strained to the substrate. Indices are on the axes of each space group's standard setting. Each crystal was relaxed beforehand in r²SCAN+rVV10 in VASP. The learned potential PET-MAD ranked its faces and endings, and with D3 chose the arrangement, and but for magnetic metals and some other magnets set the film's thinning and inner displacements and each slab's far face, which DFT holds as they are. r²SCAN+rVV10 in our DFT code (PAW, 480 eV, dipole correction) relaxed up to 6 Å on each side of the interface, and the same atoms of each slab alone, for up to three pairs of endings. The values are those of the pair with the highest work of separation less the cost of its two cuts, which is the potential's less what the bare slabs gain in DFT. Band edges are those of the unstrained bulk crystals in HSE06, plus any spin–orbit shift from r²SCAN in VASP, lined up by the atoms' potentials in each slab's middle, and followed to the interface along any field there.", "check_against_measurements": {"summary": "The barriers were compared with published measurements on 249 pairs, whatever face was measured and with a pair's two barriers related by its measured gap, and were 0.45 eV off for electrons and 0.53 for holes (root mean square), with the largest misses on wide gaps. Their differences between two substrates under one metal beat predicting none, though for electrons only narrowly without the gaps of over 5 eV, but those between two metals on one substrate didn't: they were 0.44 eV off against 0.38, though 70% of those measured at 0.2 eV or more had the right sign. The works were compared with those of 62 pairs, mostly from liquid drops on ceramics or glass and then raised by 28% (the median by which the solid metals' calculated surface energies exceed their liquids' measured surface tensions), and were 0.76 J/m² too high on average, most of all on nitrides, SiC and diamond, and their differences were worse than predicting none (1.04 against 0.54 J/m²). The dipole is unchecked. Where two metals' barriers were calculated to differ by 0.65 eV or more, the measured difference was typically a third of that, so a ranking of metals is the calculation's, and may not hold in real contacts. The 25 electron barriers that were calculated at 0.6 eV or less, with 1.5 eV or more for holes, were 0.5 eV too low on average. About a fifth of the library was added after this comparison: most of its magnets, ordered alloys and semimetals, every crystal of over 24 atoms, and those with Pr, Nd or a noble gas. Eleven electron barriers with those metals, seven of them Cr's, were then 0.77 eV off, or 0.43 without Cr on BN, which was 2.2 eV too low. Three more were stopped unfinished.", "properties": {"electron barrier": {"bar": "missed, with an error in a change of substrate of 0.63 eV, against a bar of 0.40 and 1.31 for predicting no change", "least_change_taken_as_resolved": "0.65 eV"}, "hole barrier": {"bar": "missed, with an error in a change of substrate of 0.80 eV, against a bar of 0.40 and 1.71 for predicting no change", "least_change_taken_as_resolved": "0.8 eV"}}, "failed": {"a barrier's change between two metals on one substrate": "an error of 0.44 eV, against a bar of 0.40 and 0.38 for predicting no change", "work of separation": "an error in a change of 1.04 J/m², against a bar of 0.45 and 0.54 for predicting no change"}}, "known_limit": "Against measurements of liquid metals on crystals with a gap, this method's works of separation did worse than predicting no change. They are those of ideal, clean faces, and can be many times the measured ones, above all on diamond, SiC and nitrides.", "warnings": ["Nothing tests how far the two crystals would react in time, or whether this interface could be grown. Other faces, endings or oxygen contents can give very different values."], "substrate": {"formula": "MoSe2", "space_group": "P6_3/mmc", "lattice_lengths_A": [3.31, 3.31, 13.126], "face": "(0001)", "cells_in_the_ending": 1, "outer_planes_before_relaxing": "Se, Mo at 1.7 Å", "on_the_relaxed_bare_face": "each element's outermost atom lies at a depth of 0.0 Å for Se and 1.7 Å for Mo", "hse06_gap_eV": 1.4, "r2scan_rvv10_gap_without_spin_orbit_coupling_eV": 1.0, "spin_orbit_coupling_included": true, "bare_ionisation_energy_eV": 5.4, "bare_electron_affinity_eV": 4.0}, "film": {"formula": "PtTe2", "space_group": "P-3m1", "lattice_lengths_A": [4.042, 4.042, 5.304], "face": "(0001)", "cells_in_the_ending": 1, "outer_planes_before_relaxing": "Te, Pt at 1.4 Å, Te at 2.7 Å", "on_the_relaxed_bare_face": "each element's outermost atom lies at a depth of 0.0 Å for Te and 1.4 Å for Pt", "note": "The lattice lengths are the unstrained crystal's, and the bare levels the strained film's.", "bare_work_function_eV": 4.46}, "fit": "9 cells of PtTe₂(0001) on 13 of MoSe₂(0001), with [1-210] along [7-5-20], in 123.3 Å² and 237 atoms; the film is strained by −1.6% and −1.6% in the plane and +2.8% along its normal", "values": {"electron_barrier_eV": 0.53, "hole_barrier_eV": 0.87, "work_of_separation_J_per_m2": 0.3, "shortest_distance_across_A": 3.58, "interface_dipole_eV": -0.06}, "standard_errors": {}, "definitions": {"electron_barrier_eV": "The substrate's conduction edge less the Fermi level.", "hole_barrier_eV": "The Fermi level less the substrate's valence edge.", "work_of_separation_J_per_m2": "The energy to part the interface into two relaxed slabs, with the film still strained.", "shortest_distance_across_A": "The shortest distance between an atom of the substrate and one of the film.", "interface_dipole_eV": "How far joining raises the film's levels against the substrate's, from where a common vacuum level puts them."}, "search": ["the learned potential PET-MAD, with D3's dispersion, relaxed 32 placings, and has a work of separation of 0.35 J/m² for this one", "MoSe₂ ends, before relaxing and in one cell of its face, in Se, Mo at 1.7 Å", "PtTe₂ ends, before relaxing and in one cell of its face, in Te, Pt at 1.4 Å, Te at 2.7 Å"], "other_endings": [], "bonding": "shortest distance across 3.58 Å (Te–Se, the film's atom first); contacts within 1.17 times their covalent radii and 0.7 Å of both atoms' shortest: none", "structure": {"cell_A": [[-3.31, 11.466, 0.0], [-8.275, -8.6, 0.0], [0.0, 0.0, 53.76]], "symbols": "Se Mo Se Se Mo Se Se Mo Se Se Mo Se Se Mo Se Se Mo Se Se Mo Se Se Mo Se Se Mo Se Se Mo Se Se Mo Se Se Mo Se Se Mo Se Se Mo Se Se Mo Se Se Mo Se Se Mo Se Se Mo Se Se Mo Se Se Mo Se Se Mo Se Se Mo Se Se Mo Se Se Mo Se Se Mo Se Se Mo Se Se Mo Se Se Mo Se Se Mo Se Se Mo Se Se Mo Se Se Mo Se Se Mo Se Se Mo Se Se Mo Se Se Mo Se Se Mo Se Se Mo Se Se Mo Se Se Mo Se Se Mo Se Se Mo Se Se Mo Se Se Mo Se Se Mo Se Se Mo Se Se Mo Se Se Mo Se Se Mo Se Se Mo Se Se Mo Se Se Mo Se Te Pt Te Te Pt Te Te Pt Te Te Pt Te Te Pt Te Te Pt Te Te Pt Te Te Pt Te Te Pt Te Te Pt Te Te Pt Te Te Pt Te Te Pt Te Te Pt Te Te Pt Te Te Pt Te Te Pt Te Te Pt Te Te Pt Te Te Pt Te Te Pt Te Te Pt Te Te Pt Te Te Pt Te Te Pt Te Te Pt Te Te Pt Te", "substrate_atoms": 156, "positions_from_the_learned_potential_A": [[-4.96, -4.78, 6.73], [-6.62, -3.82, 8.38], [-4.96, -4.78, 10.03], [-6.62, -3.82, 13.31], [-4.96, -4.78, 14.97], [-6.62, -3.82, 16.63], [-4.96, -4.78, 19.88], [-6.62, -3.82, 21.54], [-4.96, -4.78, 23.2], [-6.63, -3.81, 26.46], [-4.97, -4.78, 28.1], [-6.61, -3.82, 29.77], [-6.62, -1.91, 6.73], [-8.27, -0.96, 8.38], [-6.62, -1.91, 10.03], [-8.27, -0.96, 13.31], [-6.62, -1.91, 14.97], [-8.27, -0.96, 16.63], [-6.62, -1.91, 19.88], [-8.27, -0.96, 21.54], [-6.62, -1.91, 23.2], [-8.27, -0.94, 26.46], [-6.62, -1.91, 28.12], [-8.29, -0.94, 29.77], [-8.27, 0.96, 6.73], [-9.93, 1.91, 8.38], [-8.27, 0.95, 10.03], [-9.93, 1.91, 13.31], [-8.27, 0.96, 14.97], [-9.93, 1.91, 16.63], [-8.27, 0.96, 19.88], [-9.93, 1.91, 21.54], [-8.27, 0.96, 23.2], [-9.92, 1.93, 26.46], [-8.27, 0.97, 28.12], [-9.94, 1.91, 29.77], [-3.31, -1.91, 6.73], [-4.96, -0.96, 8.38], [-3.31, -1.91, 10.03], [-4.96, -0.96, 13.31], [-3.31, -1.91, 14.97], [-4.96, -0.96, 16.63], [-3.31, -1.91, 19.88], [-4.96, -0.96, 21.54], [-3.31, -1.91, 23.2], [-4.97, -0.95, 26.46], [-3.32, -1.91, 28.1], [-4.96, -0.96, 29.77], [-4.96, 0.96, 6.73], [-6.62, 1.91, 8.38], [-4.96, 0.95, 10.03], [-6.62, 1.91, 13.31], [-4.96, 0.96, 14.97], [-6.62, 1.91, 16.63], [-4.96, 0.96, 19.88], [-6.62, 1.91, 21.54], [-4.96, 0.96, 23.2], [-6.62, 1.91, 26.46], [-4.96, 0.96, 28.12], [-6.61, 1.92, 29.77], [-6.62, 3.82, 6.73], [-8.27, 4.78, 8.38], [-6.62, 3.82, 10.03], [-8.27, 4.78, 13.31], [-6.62, 3.82, 14.97], [-8.27, 4.78, 16.63], [-6.62, 3.82, 19.88], [-8.27, 4.78, 21.54], [-6.62, 3.82, 23.2], [-8.28, 4.77, 26.46], [-6.61, 3.82, 28.1], [-8.25, 4.78, 29.76], [-1.65, 0.96, 6.73], [-3.31, 1.91, 8.38], [-1.65, 0.95, 10.03], [-3.31, 1.91, 13.31], [-1.66, 0.96, 14.97], [-3.31, 1.91, 16.63], [-1.66, 0.96, 19.88], [-3.31, 1.91, 21.54], [-1.66, 0.96, 23.2], [-3.3, 1.91, 26.46], [-1.65, 0.96, 28.13], [-3.31, 1.93, 29.77], [-3.31, 3.82, 6.73], [-4.96, 4.78, 8.38], [-3.31, 3.82, 10.03], [-4.96, 4.78, 13.31], [-3.31, 3.82, 14.97], [-4.96, 4.78, 16.63], [-3.31, 3.82, 19.88], [-4.96, 4.78, 21.54], [-3.31, 3.82, 23.2], [-4.96, 4.77, 26.43], [-3.3, 3.83, 28.09], [-4.95, 4.8, 29.72], [-4.96, 6.69, 6.73], [-6.62, 7.64, 8.38], [-4.96, 6.69, 10.03], [-6.62, 7.64, 13.31], [-4.96, 6.69, 14.97], [-6.62, 7.64, 16.63], [-4.96, 6.69, 19.88], [-6.62, 7.64, 21.54], [-4.96, 6.69, 23.2], [-6.64, 7.65, 26.44], [-4.97, 6.69, 28.06], [-6.61, 7.63, 29.73], [-9.93, 3.82, 6.73], [-8.27, -6.69, 8.38], [-9.93, 3.82, 10.03], [-8.27, -6.69, 13.31], [-9.93, 3.82, 14.97], [-8.27, -6.69, 16.63], [-9.93, 3.82, 19.88], [-8.27, -6.69, 21.54], [-9.93, 3.82, 23.2], [-8.27, -6.68, 26.47], [-9.93, 3.83, 28.13], [-8.27, -6.68, 29.79], [-8.27, -4.78, 6.73], [-1.65, 4.78, 8.38], [-8.27, -4.78, 10.03], [-1.66, 4.78, 13.31], [-8.27, -4.78, 14.97], [-1.66, 4.78, 16.63], [-8.27, -4.78, 19.88], [-1.66, 4.78, 21.54], [-8.27, -4.78, 23.2], [-1.64, 4.78, 26.45], [-8.27, -4.77, 28.12], [-1.66, 4.81, 29.75], [-9.93, -1.91, 6.73], [-3.31, 7.64, 8.38], [-9.93, -1.91, 10.03], [-3.31, 7.64, 13.31], [-9.93, -1.91, 14.97], [-3.31, 7.64, 16.63], [-9.93, -1.91, 19.88], [-3.31, 7.64, 21.54], [-9.93, -1.91, 23.2], [-3.3, 7.66, 26.43], [-9.93, -1.9, 28.1], [-3.33, 7.65, 29.72], [-3.31, 9.55, 6.73], [-1.65, -0.96, 8.38], [-3.31, 9.55, 10.03], [-1.66, -0.96, 13.31], [-3.31, 9.56, 14.97], [-1.66, -0.96, 16.63], [-3.31, 9.56, 19.88], [-1.66, -0.96, 21.54], [-3.31, 9.56, 23.2], [-1.66, -0.94, 26.46], [-3.32, 9.57, 28.1], [-1.67, -0.96, 29.76], [-8.78, -0.53, 47.03], [-9.33, -2.76, 45.62], [-2.71, 7.43, 44.22], [-8.78, -0.53, 41.51], [-9.33, -2.76, 40.11], [-2.71, 7.43, 38.71], [-8.78, -0.54, 35.99], [-9.32, -2.77, 34.6], [-2.7, 7.42, 33.2], [-4.36, 9.02, 47.03], [-4.92, 6.79, 45.62], [-3.26, -3.08, 44.22], [-4.36, 9.03, 41.51], [-4.92, 6.8, 40.11], [-3.26, -3.08, 38.71], [-4.37, 9.03, 35.99], [-4.92, 6.8, 34.6], [-3.26, -3.06, 33.2], [-4.92, -1.49, 47.03], [-5.47, -3.72, 45.62], [-7.12, -2.13, 44.22], [-4.92, -1.49, 41.51], [-5.47, -3.71, 40.11], [-7.12, -2.12, 38.71], [-4.92, -1.48, 35.99], [-5.47, -3.71, 34.6], [-7.12, -2.13, 33.18], [-9.88, 3.29, 47.03], [-10.43, 1.06, 45.62], [-0.5, -0.22, 44.22], [-9.88, 3.29, 41.51], [-10.43, 1.06, 40.11], [-0.5, -0.21, 38.71], [-9.89, 3.28, 36.0], [-10.44, 1.06, 34.6], [-0.49, -0.2, 33.19], [-2.16, 1.38, 47.03], [-2.71, -0.85, 45.62], [-4.36, 0.74, 44.22], [-2.16, 1.38, 41.51], [-2.71, -0.85, 40.11], [-4.36, 0.74, 38.71], [-2.17, 1.39, 36.0], [-2.71, -0.84, 34.6], [-4.37, 0.75, 33.18], [-6.02, 2.33, 47.03], [-6.57, 0.1, 45.62], [-8.23, 1.69, 44.22], [-6.02, 2.34, 41.51], [-6.57, 0.11, 40.11], [-8.23, 1.7, 38.71], [-6.03, 2.33, 35.99], [-6.58, 0.1, 34.59], [-8.24, 1.7, 33.18], [-7.67, -4.36, 47.03], [-8.23, -6.59, 45.62], [-1.61, 3.61, 44.22], [-7.67, -4.35, 41.51], [-8.23, -6.58, 40.11], [-1.61, 3.61, 38.71], [-7.67, -4.35, 36.0], [-8.23, -6.58, 34.62], [-1.61, 3.59, 33.19], [-3.26, 5.2, 47.03], [-3.81, 2.97, 45.62], [-5.47, 4.56, 44.22], [-3.26, 5.2, 41.51], [-3.81, 2.97, 40.11], [-5.47, 4.57, 38.71], [-3.26, 5.2, 35.99], [-3.82, 2.97, 34.6], [-5.49, 4.56, 33.21], [-7.12, 6.15, 47.03], [-7.67, 3.92, 45.62], [-6.02, -5.95, 44.22], [-7.12, 6.16, 41.51], [-7.67, 3.93, 40.11], [-6.02, -5.94, 38.71], [-7.13, 6.16, 35.99], [-7.69, 3.93, 34.6], [-6.04, -5.94, 33.19]], "relaxed_positions_A": [[-4.96, -4.78, 6.73], [-6.62, -3.82, 8.38], [-4.96, -4.78, 10.03], [-6.62, -3.82, 13.31], [-4.96, -4.78, 14.97], [-6.62, -3.82, 16.63], [-4.96, -4.78, 19.88], [-6.62, -3.82, 21.54], [-4.96, -4.78, 23.2], [-6.63, -3.82, 26.43], [-4.97, -4.78, 28.07], [-6.61, -3.83, 29.75], [-6.62, -1.91, 6.73], [-8.27, -0.96, 8.38], [-6.62, -1.91, 10.03], [-8.27, -0.96, 13.31], [-6.62, -1.91, 14.97], [-8.27, -0.96, 16.63], [-6.62, -1.91, 19.88], [-8.27, -0.96, 21.54], [-6.62, -1.91, 23.2], [-8.27, -0.94, 26.43], [-6.62, -1.91, 28.1], [-8.29, -0.94, 29.75], [-8.27, 0.96, 6.73], [-9.93, 1.91, 8.38], [-8.27, 0.95, 10.03], [-9.93, 1.91, 13.31], [-8.27, 0.96, 14.97], [-9.93, 1.91, 16.63], [-8.27, 0.96, 19.88], [-9.93, 1.91, 21.54], [-8.27, 0.96, 23.2], [-9.93, 1.92, 26.43], [-8.27, 0.97, 28.1], [-9.94, 1.91, 29.75], [-3.31, -1.91, 6.73], [-4.96, -0.96, 8.38], [-3.31, -1.91, 10.03], [-4.96, -0.96, 13.31], [-3.31, -1.91, 14.97], [-4.96, -0.96, 16.63], [-3.31, -1.91, 19.88], [-4.96, -0.96, 21.54], [-3.31, -1.91, 23.2], [-4.97, -0.95, 26.44], [-3.32, -1.92, 28.08], [-4.96, -0.96, 29.75], [-4.96, 0.96, 6.73], [-6.62, 1.91, 8.38], [-4.96, 0.95, 10.03], [-6.62, 1.91, 13.31], [-4.96, 0.96, 14.97], [-6.62, 1.91, 16.63], [-4.96, 0.96, 19.88], [-6.62, 1.91, 21.54], [-4.96, 0.96, 23.2], [-6.61, 1.9, 26.43], [-4.96, 0.96, 28.1], [-6.61, 1.92, 29.75], [-6.62, 3.82, 6.73], [-8.27, 4.78, 8.38], [-6.62, 3.82, 10.03], [-8.27, 4.78, 13.31], [-6.62, 3.82, 14.97], [-8.27, 4.78, 16.63], [-6.62, 3.82, 19.88], [-8.27, 4.78, 21.54], [-6.62, 3.82, 23.2], [-8.28, 4.77, 26.42], [-6.61, 3.82, 28.07], [-8.25, 4.77, 29.74], [-1.65, 0.96, 6.73], [-3.31, 1.91, 8.38], [-1.65, 0.95, 10.03], [-3.31, 1.91, 13.31], [-1.66, 0.96, 14.97], [-3.31, 1.91, 16.63], [-1.66, 0.96, 19.88], [-3.31, 1.91, 21.54], [-1.66, 0.96, 23.2], [-3.3, 1.91, 26.43], [-1.65, 0.96, 28.1], [-3.3, 1.93, 29.75], [-3.31, 3.82, 6.73], [-4.96, 4.78, 8.38], [-3.31, 3.82, 10.03], [-4.96, 4.78, 13.31], [-3.31, 3.82, 14.97], [-4.96, 4.78, 16.63], [-3.31, 3.82, 19.88], [-4.96, 4.78, 21.54], [-3.31, 3.82, 23.2], [-4.96, 4.77, 26.4], [-3.3, 3.83, 28.07], [-4.95, 4.8, 29.7], [-4.96, 6.69, 6.73], [-6.62, 7.64, 8.38], [-4.96, 6.69, 10.03], [-6.62, 7.64, 13.31], [-4.96, 6.69, 14.97], [-6.62, 7.64, 16.63], [-4.96, 6.69, 19.88], [-6.62, 7.64, 21.54], [-4.96, 6.69, 23.2], [-6.64, 7.65, 26.4], [-4.97, 6.69, 28.04], [-6.61, 7.62, 29.71], [-9.93, 3.82, 6.73], [-8.27, -6.69, 8.38], [-9.93, 3.82, 10.03], [-8.27, -6.69, 13.31], [-9.93, 3.82, 14.97], [-8.27, -6.69, 16.63], [-9.93, 3.82, 19.88], [-8.27, -6.69, 21.54], [-9.93, 3.82, 23.2], [-8.27, -6.68, 26.44], [-9.93, 3.83, 28.1], [-8.27, -6.68, 29.76], [-8.27, -4.78, 6.73], [-1.65, 4.78, 8.38], [-8.27, -4.78, 10.03], [-1.66, 4.78, 13.31], [-8.27, -4.78, 14.97], [-1.66, 4.78, 16.63], [-8.27, -4.78, 19.88], [-1.66, 4.78, 21.54], [-8.27, -4.78, 23.2], [-1.64, 4.79, 26.42], [-8.27, -4.77, 28.1], [-1.66, 4.81, 29.73], [-9.93, -1.91, 6.73], [-3.31, 7.64, 8.38], [-9.93, -1.91, 10.03], [-3.31, 7.64, 13.31], [-9.93, -1.91, 14.97], [-3.31, 7.64, 16.63], [-9.93, -1.91, 19.88], [-3.31, 7.64, 21.54], [-9.93, -1.91, 23.2], [-3.3, 7.66, 26.4], [-9.93, -1.89, 28.07], [-3.33, 7.65, 29.7], [-3.31, 9.55, 6.73], [-1.65, -0.96, 8.38], [-3.31, 9.55, 10.03], [-1.66, -0.96, 13.31], [-3.31, 9.56, 14.97], [-1.66, -0.96, 16.63], [-3.31, 9.56, 19.88], [-1.66, -0.96, 21.54], [-3.31, 9.56, 23.2], [-1.66, -0.94, 26.43], [-3.32, 9.56, 28.07], [-1.67, -0.97, 29.74], [-8.79, -0.57, 47.03], [-9.34, -2.8, 45.61], [-2.72, 7.39, 44.22], [-8.79, -0.57, 41.51], [-9.34, -2.79, 40.11], [-2.72, 7.4, 38.71], [-8.78, -0.53, 36.0], [-9.33, -2.77, 34.64], [-2.69, 7.42, 33.23], [-4.38, 8.98, 47.03], [-4.93, 6.76, 45.61], [-3.27, -3.12, 44.22], [-4.38, 8.99, 41.51], [-4.93, 6.76, 40.11], [-3.27, -3.11, 38.71], [-4.37, 9.03, 36.01], [-4.92, 6.8, 34.63], [-3.26, -3.05, 33.23], [-4.93, -1.53, 47.03], [-5.48, -3.75, 45.61], [-7.14, -2.16, 44.22], [-4.93, -1.52, 41.51], [-5.48, -3.75, 40.11], [-7.13, -2.16, 38.71], [-4.92, -1.48, 36.0], [-5.47, -3.71, 34.64], [-7.12, -2.13, 33.21], [-9.89, 3.25, 47.03], [-10.44, 1.02, 45.61], [-0.52, -0.25, 44.22], [-9.89, 3.26, 41.51], [-10.44, 1.03, 40.11], [-0.52, -0.25, 38.71], [-9.89, 3.29, 36.02], [-10.43, 1.06, 34.64], [-0.5, -0.2, 33.22], [-2.17, 1.34, 47.03], [-2.72, -0.89, 45.61], [-4.38, 0.7, 44.22], [-2.17, 1.35, 41.51], [-2.72, -0.88, 40.11], [-4.38, 0.71, 38.71], [-2.16, 1.39, 36.02], [-2.71, -0.84, 34.64], [-4.37, 0.75, 33.21], [-6.03, 2.3, 47.03], [-6.58, 0.07, 45.61], [-8.24, 1.66, 44.22], [-6.03, 2.3, 41.51], [-6.58, 0.07, 40.11], [-8.24, 1.66, 38.71], [-6.03, 2.33, 36.0], [-6.58, 0.11, 34.62], [-8.24, 1.7, 33.21], [-7.69, -4.39, 47.03], [-8.24, -6.62, 45.61], [-1.62, 3.57, 44.22], [-7.69, -4.39, 41.51], [-8.24, -6.62, 40.11], [-1.62, 3.58, 38.71], [-7.67, -4.35, 36.02], [-8.23, -6.58, 34.66], [-1.6, 3.59, 33.23], [-3.27, 5.16, 47.03], [-3.83, 2.93, 45.61], [-5.48, 4.53, 44.22], [-3.27, 5.17, 41.51], [-3.82, 2.94, 40.11], [-5.48, 4.53, 38.71], [-3.26, 5.2, 36.0], [-3.82, 2.97, 34.64], [-5.49, 4.56, 33.23], [-7.13, 6.12, 47.03], [-7.69, 3.89, 45.61], [-6.03, -5.98, 44.22], [-7.13, 6.12, 41.51], [-7.69, 3.89, 40.11], [-6.03, -5.98, 38.71], [-7.13, 6.16, 36.0], [-7.69, 3.93, 34.64], [-6.04, -5.94, 33.22]], "largest_force_eV_per_A": 0.025}, "run_times": ["structure search with the learned potential PET-MAD and D3 (237 atoms): 204 s on 16 vCPUs (Intel Xeon).", "r²SCAN+rVV10 potentials and edges of a bulk crystal in our DFT code (6 atoms): 5 s on 16 vCPUs (AMD EPYC).", "HSE06 band edges of a bulk crystal in our DFT code (6 atoms): 9 s on 16 vCPUs (AMD EPYC).", "r²SCAN+rVV10 relaxation of a slab in our DFT code, 3 runs (81 to 237 atoms): 151 to 992 s each on 16 vCPUs (AMD EPYC, Intel Xeon).", "r²SCAN+rVV10 single point of a slab in our DFT code, 2 runs (156 to 237 atoms): 457 to 1,793 s each on 60 vCPUs (Intel Xeon).", "r²SCAN+rVV10 single point of a slab in our DFT code (81 atoms): 116 s on 16 vCPUs (AMD EPYC)."]}